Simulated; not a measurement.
{"property": "nucleation of a metal on a surface: a small cluster, flat against heaped", "metal": "Mg", "atoms": 2, "substrate": "α-cristobalite SiO₂(101) with 2.4 OSiMe₃ and 2.4 OH per nm²", "series": ["Mg clusters on α-cristobalite SiO₂(101) with 2.4 OSiMe₃ and 2.4 OH per nm², by the number of atoms", "Clusters of 2 atoms on α-cristobalite SiO₂(101) with 2.4 OSiMe₃ and 2.4 OH per nm², by the metal", "Clusters of 2 Mg atoms, by the substrate"], "slab": "The slab was cut from the bulk crystal, with two sheets of tetrahedra. Its lowest layers are held at the bulk's places, and their cut bonds are capped with H. Its top was annealed with the learned potential PET-MAD-S 1.6, and r²SCAN+rVV10 then chose among several forms. SiMe₃ took the place of H in half of the silanols. Its cell has 160 atoms. The groups are crowded, and this is one of several ways to place them.", "method": "Plane-wave PAW DFT, with a dipole correction, a 2×2 k-mesh and 0.03 eV of Gaussian smearing, from which the energies are extrapolated to none. r²SCAN+rVV10 (cutoff 570 eV) chose the structures. PBEsol (510 eV) and rev-vdW-DF2 (510 eV) relaxed those again wherever they give a value, with no wider search. All are on r²SCAN+rVV10's lattice. HSE06+D3(BJ) (510 eV) gives single points on r²SCAN+rVV10's structures. In the DFT code each final energy had a search for lower electronic states with collinear spins, which doesn't try every magnetic order. There is no spin–orbit, zero-point or thermal term, and no vibrations were calculated. The free atom is in each method's lowest state, which needn't be the real atom's.", "search": "The learned potentials PET-MAD-S v1.6.0 and PET-OMat-S v1.0.0 (with D3) and a third one relaxed 406 random, grown and altered starts, some of them as deep as the lone adatom, and any that split or came within 4.3 Å of its periodic image was dropped. r²SCAN+rVV10 at 450 eV on a 1×1 k-mesh shifted off Γ began to relax 22 of their low structures, and went on with 4, of which 3 had the full settings. A potential also chose some of the relaxations' steps, but every structure here ends on DFT's own forces (at most 0.06 eV/Å, or 0.08 in the other relaxed methods).", "definitions": "A cluster is heaped if an atom sits on top of others, or stands over 1.2 Å above one and clearly further from the slab, so an upright one counts. Any other is called flat, and can be tilted, puckered or even three-dimensional. Either may be a saddle. One under which a bond of the slab has parted counts apart, as reacted. Reactions, alloying and defects weren't searched for. But for their difference, the energies are of the lower of flat and heaped, and a positive binding is a gain.", "known_errors": "This method missed our own marks against measurements. In r²SCAN+rVV10, dimers' binding on metals had a median error of 47% (0.09 eV; always guessing the measured median gives 34%), too strong in 6 of 14, with the right sign in 10 of 11 changes over 0.1 eV. Lone atoms' binding, nearly all on metals, had a median error of 26% (0.53 eV; always guessing the measured median gives 15%), too strong in 21 of 26, with the right sign in 48 of 62 changes over 0.1 eV. Whether the flat cluster of six is the lower gave the observed wetting in 50 of 59 pairs, and wrongly said 'wets' in 9 and 'does not wet' in 0, while guessing that metals alone are wetted gets 50. No nitride, silica or passivated face was among these. A search of twice the effort from another seed, on 25 random pairs of this sort, ended over 0.1 eV lower for 8 of 129 structures and as much higher for 1 (by at most 1.2 eV, or 11% of that one's binding against free atoms). It found 6 forms that the first hadn't, and missed 3. With a denser mesh (and a metal one layer thicker) or a wider sheet, the binding per atom of 12 clusters of four against free atoms moved by at most 0.09 eV (2%). Heaped less flat moved by at most 0.11 eV (10% of its mean size), but for one case whose new search missed the lowest heap, by 2.0 eV.", "doubts": ["Some of these results are doubtful; see the notes after them."], "note": "Its heaped form reaches 2.5 Å deeper than the flat one, into the surface or a hollow of it, and so isn't a mound on top.", "energies_eV": {"heaped less flat, for the whole cluster (positive if flat is lower)": {"r²SCAN+rVV10": -0.07, "PBEsol": -0.03, "rev-vdW-DF2": -0.05, "HSE06+D3(BJ)": -0.18}, "binding per atom, against lone adatoms": {"r²SCAN+rVV10": 0.06, "PBEsol": 0.06, "rev-vdW-DF2": 0.03, "HSE06+D3(BJ)": -0.03}, "binding of the last atom, against a lone adatom": {"r²SCAN+rVV10": 0.12, "PBEsol": 0.12, "rev-vdW-DF2": 0.05, "HSE06+D3(BJ)": -0.05}, "energy per atom over the bulk metal": {"r²SCAN+rVV10": 1.59, "PBEsol": 1.55, "rev-vdW-DF2": 1.19}, "binding per atom, against free atoms": {"r²SCAN+rVV10": 0.22, "PBEsol": 0.17, "rev-vdW-DF2": 0.18, "HSE06+D3(BJ)": 0.43}}, "agreement_on_the_sign": {"heaped less flat, for the whole cluster (positive if flat is lower)": "too close to tell, as a value is within 0.05 eV of zero", "binding per atom, against lone adatoms": "too close to tell, as a value is within 0.04 eV of zero"}, "structures_in_r²SCAN+rVV10": {"surface_cell_ang": [[12.86, 0.0], [-2.05, 12.69]], "flat": {"shape": "a line", "raised_atoms": 0, "distances_between_neighbours_ang": [3.45], "each_atom's_nearest_in_the_slab_ang": ["H 3.25", "H 3.39"], "heights_over_the_clean_slab's_highest_atom_but_H_ang": [1.62, 1.39], "largest_move_of_a_slab_atom_but_H_ang": 0.09, "bader_charge_e": 0.12, "atoms'_Hirshfeld_moments_muB": [0.0, 0.0], "moment_of_the_cell_muB": 0.0, "highest_filled_and_lowest_empty_level_on_the_mesh_from_the_vacuum_eV": [-4.04, -1.78], "binding_within_the_cluster_lifted_off_and_frozen_eV": 0.14, "binding_of_that_frozen_cluster_to_the_slab_eV": 0.24, "distance_to_its_periodic_image_ang": 10.5, "atoms_from_its_middle_ang": ["Mg 1.31 -1.12 0.12", "Mg -1.31 1.12 -0.12"], "nearest_slab_atoms_ang": ["H 0.21 -2.54 -2.60", "H -2.39 -1.62 -1.79", "H -0.46 3.31 -2.64", "H 2.01 1.72 -1.73", "H 2.48 -4.09 -1.57", "H 4.13 0.34 -1.84", "H -4.66 1.87 -1.62"]}, "heaped": {"shape": "a line", "raised_atoms": 1, "distances_between_neighbours_ang": [3.45], "each_atom's_nearest_in_the_slab_ang": ["H 3.00, H 3.06, H 3.16, H 3.36, O 3.38", "H 3.16, H 3.38"], "heights_over_the_clean_slab's_highest_atom_but_H_ang": [-1.14, 1.45], "largest_move_of_a_slab_atom_but_H_ang": 0.26, "bader_charge_e": 0.21, "atoms'_Hirshfeld_moments_muB": [0.0, 0.0], "moment_of_the_cell_muB": 0.0, "highest_filled_and_lowest_empty_level_on_the_mesh_from_the_vacuum_eV": [-3.87, -1.69], "binding_within_the_cluster_lifted_off_and_frozen_eV": 0.14, "binding_of_that_frozen_cluster_to_the_slab_eV": 0.31, "distance_to_its_periodic_image_ang": 11.4, "atoms_from_its_middle_ang": ["Mg -0.94 0.66 -1.29", "Mg 0.94 -0.66 1.29"], "nearest_slab_atoms_ang": ["H -0.52 3.62 -1.22", "H -2.64 -1.60 -0.12", "H -0.07 -2.38 -1.16", "H 1.74 0.79 -3.32", "H 1.99 2.16 -0.25", "O -1.81 3.06 -3.51"]}}, "states_in_HSE06+D3(BJ)": {"flat": {"moment_of_the_cell_muB": 0.0, "highest_filled_and_lowest_empty_level_on_the_mesh_from_the_vacuum_eV": [-4.23, -1.63]}, "heaped": {"moment_of_the_cell_muB": 0.0, "highest_filled_and_lowest_empty_level_on_the_mesh_from_the_vacuum_eV": [-4.04, -1.48]}, "clean slab": {"band_edges_from_the_vacuum_on_a_2x2_mesh_through_Gamma_eV": [-7.51, -0.78]}, "D3's_part_of_heaped_less_flat_which_can_jump_with_coordination_eV": -0.28}, "lone_adatom": {"binding_against_the_free_atom_eV": {"r²SCAN+rVV10": 0.16, "PBEsol": 0.11, "rev-vdW-DF2": 0.16, "HSE06+D3(BJ)": 0.45}, "in_r²SCAN+rVV10": {"each_atom's_nearest_in_the_slab_ang": ["H 2.95, H 3.11, H 3.23, O 3.32, H 3.38"], "heights_over_the_clean_slab's_highest_atom_but_H_ang": [-1.13], "largest_move_of_a_slab_atom_but_H_ang": 0.3, "bader_charge_e": 0.17, "atoms'_Hirshfeld_moments_muB": [0.0], "moment_of_the_cell_muB": 0.0, "highest_filled_and_lowest_empty_level_on_the_mesh_from_the_vacuum_eV": [-4.18, -1.13]}}, "free_atom's_unpaired_electrons": {"r²SCAN+rVV10": 0.0, "PBEsol": 0.0, "rev-vdW-DF2": 0.0, "HSE06+D3(BJ)": 0.0}, "bulk_metal_cohesive_energy_eV": {"r²SCAN+rVV10": 1.82, "PBEsol": 1.72, "rev-vdW-DF2": 1.37}, "clean_slab_in_r²SCAN+rVV10": {"band_edges_from_the_vacuum_on_a_2x2_mesh_through_Gamma_eV": [-6.86, -0.93]}, "notes_on_the_results": {"doubts": ["The lone adatom lies 1.1 Å below the slab's highest atom but H, and so in the surface or a hollow of it.", "An atom of the heaped cluster lies 1.1 Å below the slab's highest atom but H, and so in the surface or a hollow of it.", "In r²SCAN+rVV10 the lone adatom has sunk into the surface, while 1 of the 2 atoms of the cluster that the energies use lies over 1.5 Å higher. So its bindings against lone adatoms include the cost of bringing those up, and don't say how atoms bind when they meet on top of the surface."]}, "run_times": ["relaxations with a learned potential, and not DFT, 6 runs (161 to 162 atoms): 1 to 13 s each on one shared H100.", "search for a cluster's structures on the learned potential PET-MAD-S v1.6.0, 2 runs (161 to 162 atoms): 615 to 1,689 s each on 8 vCPUs (AMD EPYC).", "search for a cluster's structures on the learned potential PET-OMat-S v1.0.0, 2 runs (161 to 162 atoms): 1,435 to 1,776 s each on 8 vCPUs (AMD EPYC).", "r²SCAN+rVV10 points of a first look at a cluster, in the DFT code, 9 runs (161 to 162 atoms): 10 to 15 s each on one H100.", "r²SCAN+rVV10 points of a first look at a cluster (first steps chosen on PET-MAD-S v1.6.0, corrected to them), in the DFT code, 14 runs (161 to 162 atoms): 20 to 43 s each on one H100.", "r²SCAN+rVV10 points of a first look at a cluster (first steps chosen on PET-OMat-S v1.0.0, corrected to them), in the DFT code, 7 runs (161 to 162 atoms): 20 to 31 s each on one H100.", "r²SCAN+rVV10 points that relax a cluster, in the DFT code, 8 runs (161 to 162 atoms): 9 to 12 s each on one H100.", "r²SCAN+rVV10 points that relax a cluster, with the search for lower states, in the DFT code, 5 runs (161 to 162 atoms): 20 to 26 s each on one H100.", "search for a cluster's structures at the lone adatom's depth, on the learned potential PET-MAD-S v1.6.0, 2 runs (162 atoms): 337 to 474 s each on 16 vCPUs (AMD EPYC, Intel Xeon).", "search for a cluster's structures at the lone adatom's depth, on the learned potential PET-OMat-S v1.0.0, 2 runs (162 atoms): 467 to 477 s each on 16 vCPUs (AMD EPYC).", "PBEsol points that relax a cluster, with the search for lower states, in the DFT code, 3 runs (161 to 162 atoms): 21 to 44 s each on one H100.", "rev-vdW-DF2 points that relax a cluster, with the search for lower states, in the DFT code, 3 runs (161 to 162 atoms): 18 to 23 s each on one H100.", "HSE06+D3(BJ) single point of a cluster on its slab, with the search for lower states, in the DFT code, 3 runs (161 to 162 atoms): 54 to 58 s each on one H100.", "r²SCAN+rVV10 single points of a cluster lifted off its slab, with the search for lower states, in the DFT code, 2 runs (2 atoms): 9 to 10 s each on one H100.", "r²SCAN+rVV10 relaxation of a clean slab (160 atoms): 491 s on 16 vCPUs (Intel Xeon).", "test of whether clusters break a slab's bonds, on the learned potential PET-MAD-S v1.6.0 (164 atoms): 503 s on 4 vCPUs (AMD EPYC).", "test of whether clusters break a slab's bonds, on the learned potential PET-OMat-S v1.0.0 (164 atoms): 414 s on 4 vCPUs (AMD EPYC).", "drawing of a cluster's random starts, 14 runs (161 to 166 atoms): 3 to 4 s each on 4 vCPUs (AMD EPYC).", "PBEsol relaxation of a clean slab, 2 runs (160 atoms): 266 to 339 s each on 16 vCPUs (Intel Xeon).", "rev-vdW-DF2 relaxation of a clean slab, 2 runs (160 atoms): 228 to 1,029 s each on 16 vCPUs (AMD EPYC, Intel Xeon).", "r²SCAN+rVV10 single point of a clean slab, with the search for lower states, in the DFT code (160 atoms): 132 s on 16 vCPUs (AMD EPYC).", "r²SCAN+rVV10 states of a free atom in the DFT code (1 atoms): 65 s on 8 vCPUs (AMD EPYC).", "r²SCAN+rVV10 relaxation of a bulk metal in the DFT code (2 atoms): 13 s on 8 vCPUs (AMD EPYC).", "r²SCAN+rVV10 single point of a clean slab, for its band edges, in the DFT code (160 atoms): 9 s on one H200.", "PBEsol single point of a clean slab, with the search for lower states, in the DFT code (160 atoms): 150 s on 16 vCPUs (AMD EPYC).", "PBEsol states of a free atom in the DFT code (1 atoms): 8 s on 8 vCPUs (AMD EPYC).", "PBEsol relaxation of a bulk metal in the DFT code (2 atoms): 9 s on 8 vCPUs (AMD EPYC).", "rev-vdW-DF2 single point of a clean slab, with the search for lower states, in the DFT code (160 atoms): 121 s on 16 vCPUs (AMD EPYC).", "rev-vdW-DF2 states of a free atom in the DFT code (1 atoms): 17 s on 8 vCPUs (AMD EPYC).", "rev-vdW-DF2 relaxation of a bulk metal in the DFT code (2 atoms): 11 s on 8 vCPUs (AMD EPYC).", "HSE06+D3(BJ) single point of a clean slab, with the search for lower states, in the DFT code (160 atoms): 59 s on one H200.", "HSE06+D3(BJ) states of a free atom in the DFT code (1 atoms): 50 s on 8 vCPUs (AMD EPYC 9755).", "HSE06+D3(BJ) single point of a clean slab, for its band edges, in the DFT code (160 atoms): 12 s on one H200."]}